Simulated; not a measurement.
{"property": "how strain changes a point defect's energies", "host": "silicon", "formula": "Si", "defect": "N on a site of Si paired with an interstitial F", "symbol": "N_Si–F_i", "method": "Plane-wave PAW DFT, in a supercell of 256 sites with one k-point away from Γ, Gaussian smearing of 0.01 eV and no symmetry, at 0 K and without vibrations, dispersion or spin–orbit coupling. Each charge starts from its own lowest site, structure and spin, which a search of many sites, rebonded shapes and random moves had found in r²SCAN and HSE06, without strain and with an older build. HSE06 relaxed the atoms to 0.005 eV/Å without strain, and to 0.01 at each strain of the series. DD-r²SCAN and r²SCAN each moved the atoms again, without strain. Each method has its own lattice and elastic constants, and its cutoff's middle is 510 eV in HSE06, 570 eV in DD-r²SCAN and 570 eV in r²SCAN. DD-r²SCAN is a dielectric-dependent global hybrid on r²SCAN, whose 8.5% of exact exchange is the inverse of r²SCAN's optical permittivity. G₀W₀ gives only the slope of the host's gap, on r²SCAN's orbitals and lattice and among 6×6×6 k-points, and warned that its gap or screening isn't converged. Each relaxed cell was searched for lower electronic states. A strained one starts from the unstrained structure and magnetic order, so another form may come lower under strain. Dipoles come from the stress less the perfect supercell's, averaged over the defect's own symmetry.", "known_error": "Against measurements, and as a share of their mean size, HSE06 missed the volumes of 12 dopants in Si, Ge, GaAs and diamond by 20% on average, the pressure shifts of 16 levels in Si, Ge, GaAs and InP by 19%, and the traceless dipoles of 6 defects in Si and diamond by 26%, with every clear sign right. Most of those levels' shifts are largely the band's own. No other host was checked, and so no oxide or nitride.", "definitions": "Strain and stress are positive in tension. The conventional cell's a lies along x and its b in the plane of x and y, and tensors are listed as xx, yy, zz, yz, xz and xy. The elastic dipole is minus the formation energy's slope in the strain, with the atoms' chemical potentials fixed. The relaxation volume is that energy's slope in the pressure, where 1 Å³ is 6.24 meV/GPa. It's the crystal's change of volume at a fixed number of sites. An atom's listed neighbours are only its nearest, and may leave out bonds that are over about a tenth longer. Under biaxial strain the crystal is a film on the named plane with a free face, and under uniaxial stress a bar along the named direction with free sides, both by linear elasticity. Slopes are for the printed orientation under each equivalent plane or direction. The series takes at each sign the one that lowers the energy most, as if the defect could turn.", "notes": ["At a volume change of +1.5% in HSE06, the charge 0 may have changed its form, as an atom moved 0.53 Å.", "At a biaxial strain of -2% in HSE06, the charge 0 may have changed its form, as an atom moved 0.37 Å.", "At a biaxial strain of +1% in HSE06, the charge 0 may have changed its form, as an atom moved 0.45 Å.", "At a biaxial strain of +2% in HSE06, the charge 0 may have changed its form, as an atom moved 0.50 Å.", "At a uniaxial strain of +1% in HSE06, the charge 0 may have changed its form, as an atom moved 0.42 Å."], "host_crystal": {"space_group": "Fd-3m", "a_b_c_Å": {"HSE06": [5.439, 5.439, 5.439], "DD-r²SCAN": [5.438, 5.438, 5.438], "r²SCAN": [5.444, 5.444, 5.444]}, "volume_per_atom_Å3": {"HSE06": 20.11, "DD-r²SCAN": 20.1, "r²SCAN": 20.17}, "bulk_modulus_GPa": {"HSE06": 98, "DD-r²SCAN": 99, "r²SCAN": 97}, "elastic_constants_in_HSE06_GPa": {"C11": 169, "C12": 63, "C44": 81}, "band_gap_eV": {"HSE06": 1.14, "DD-r²SCAN": 1.13, "r²SCAN": 0.77}, "gap_under_pressure_meV_per_GPa": {"HSE06": -17.8, "DD-r²SCAN": -17.0, "r²SCAN": -17.7, "G₀W₀": -15.4}}, "states": [{"charge": 0, "net_spin_μB": 0, "structure_in_HSE06": {"point_group_within_0.04_Å": "m", "in_words": "One F lies between the sites, with 1 Si at 1.61 Å. One N has 3 Si at 1.82 to 1.83 Å, and lies 1.00 Å from a site of Si, which in the perfect crystal has 4 neighbours at a mean 2.35 Å. The host's other largest moves are Si by 0.52 Å, Si by 0.45 Å, Si by 0.42 Å and Si by 0.42 Å.", "nearest_atoms_Å": ["N -0.57 0.57 0.85", "F 0.57 -0.57 -0.85", "Si 1.62 -1.62 -1.48", "Si 0.94 1.29 1.54", "Si -1.29 -0.94 1.54", "Si -1.28 1.28 -0.69"]}, "elastic_dipole_eV": {"HSE06": [-6.7, -6.7, -4.4, 10.8, -10.8, -8.4], "DD-r²SCAN": [-6.7, -6.7, -4.4, 10.9, -10.9, -8.6], "r²SCAN": [-6.3, -6.3, -4.3, 10.7, -10.7, -8.7]}, "relaxation_volume_Å3": {"HSE06": -9.7, "DD-r²SCAN": -9.6, "r²SCAN": -9.3}, "slopes_of_the_formation_energy": {"meV_per_%_of_biaxial_strain": {"(0 0 1)": {"HSE06": 102, "DD-r²SCAN": 102, "r²SCAN": 94}, "(0 1 0), (1 0 0)": {"HSE06": 61, "DD-r²SCAN": 62, "r²SCAN": 60}}, "meV_per_%_of_strain_under_uniaxial_stress": {"[1 1 0]": {"HSE06": 137, "DD-r²SCAN": 139, "r²SCAN": 137}, "[1 -1 0]": {"HSE06": -42, "DD-r²SCAN": -44, "r²SCAN": -48}, "[1 0 -1], [0 1 1]": {"HSE06": -86, "DD-r²SCAN": -87, "r²SCAN": -85}, "[1 0 1], [0 1 -1]": {"HSE06": 143, "DD-r²SCAN": 145, "r²SCAN": 141}}}}], "agreement_of_the_methods": "Each of the defect's volumes and slopes has 3 methods. Of the 7 that aren't close to zero, they agree on every sign, and their range is a median 2% of the largest size.", "series_in_HSE06": {"hydrostatic_pressure": {"volume_change_%": [-1.5, 0.0, 1.5], "pressure_GPa": [1.52, 0.0, -1.42], "band_gap_eV": [1.109, 1.136, 1.162], "charge_0": {"change_in_formation_energy_meV": [-94, 0, 84], "mean_distance_from_F_to_its_1_nearest_Si_Å": [1.617, 1.614, 1.609], "mean_distance_from_N_to_its_3_nearest_Si_Å": [1.815, 1.822, 1.829]}}, "biaxial_strain_on_(0 0 1)_unless_another_is_named": {"strain_%": [-2.0, -1.0, 0.0, 1.0, 2.0], "stress_GPa": [-3.92, -1.9, 0.0, 1.8, 3.49], "volume_change_per_unit_strain": 1.26, "band_gap_eV": [0.89, 1.015, 1.136, 0.965, 0.8], "charge_0": {"plane": ["(0 0 1)", "(0 0 1)", null, "(0 1 0)", "(0 1 0)"], "change_in_formation_energy_meV": [-264, -120, 0, 44, 70], "mean_distance_from_F_to_its_1_nearest_Si_Å": [1.63, 1.623, 1.614, 1.616, 1.619], "mean_distance_from_N_to_its_3_nearest_Si_Å": [1.81, 1.816, 1.822, 1.828, 1.834]}}, "uniaxial_stress_along_[1 1 0]_unless_another_is_named": {"strain_%": [-1.0, 0.0, 1.0], "stress_GPa": [-1.76, 0.0, 1.7], "volume_change_per_unit_strain": 0.59, "band_gap_eV": [1.027, 1.136, 1.048], "charge_0": {"direction": ["[1 0 1]", null, "[1 0 -1]"], "change_in_formation_energy_meV": [-146, 0, -101], "mean_distance_from_F_to_its_1_nearest_Si_Å": [1.613, 1.614, 1.616], "mean_distance_from_N_to_its_3_nearest_Si_Å": [1.818, 1.822, 1.823]}}}, "run_times": ["HSE06 relaxation and search for lower states of the perfect supercell, in the DFT code (256 atoms): 48 s on one H200.", "HSE06 relaxation and search for lower states, in the DFT code (257 atoms): 55 s on one H200.", "HSE06 relaxations and searches for lower states under strain of the perfect supercell, in the DFT code, 5 runs (256 atoms): 78 to 147 s each on one H200.", "HSE06 relaxations and searches for lower states under strain, in the DFT code (257 atoms): 407 s on one H200.", "DD-r²SCAN relaxation and search for lower states of the perfect supercell, in the DFT code (256 atoms): 62 s on one H200.", "DD-r²SCAN relaxation and search for lower states, in the DFT code (257 atoms): 74 s on one H100.", "r²SCAN relaxation and search for lower states of the perfect supercell, in the DFT code (256 atoms): 229 s on 16 vCPUs (AMD EPYC).", "r²SCAN relaxation and search for lower states, in the DFT code (257 atoms): 375 s on 16 vCPUs (AMD EPYC)."]}